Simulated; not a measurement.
{"formula": "RbAg2AuS2", "space_group": "C2/m", "property": "band gap", "method": {"name": "HSE06, without phonons or spin–orbit coupling, but for the values that name the coupling", "program": "dft", "known_error": "In our tests on 80 compounds of Cu or Ag, HSE06 missed the measured gap by 0.35 eV on average, and was usually too narrow."}, "notes": ["HSE06's band edges were sought on its k-mesh, at points where the ground state's bands lie at or near their edges, and where its own levels pointed to a narrower gap. So a place that symmetry doesn't fix is usually taken from those bands, and is only rough.", "The change that spin–orbit coupling makes to the gap is from HSE06 made self-consistent with it.", "Coordinates of k are in the reciprocal axes of the conventional cell."], "values": {"band_gap_eV": 2.37, "gap_type": "indirect", "valence_top_at": "zone-boundary point k = (0, 0, 0.5)", "conduction_bottom_at": "near k = (0.04, 0, −0.11)", "least_direct_gap_eV": 2.97, "least_direct_gap_at": "near k = (0, 0, 0.17)", "band_gap_with_spin_orbit_eV": 2.28, "least_direct_gap_with_spin_orbit_eV": 2.86}, "structure": {"cell": {"a": 10.365, "b": 5.764, "c": 5.318, "beta": 91.91}, "sites": [["Rb", "2a", 0, 0, 0], ["Ag", "4f", 0.25, 0.25, 0.5], ["Au", "2d", 0, 0.5, 0.5], ["S", "4i", 0.3366, 0, 0.1873]], "relaxed_in": "r²SCAN+rVV10", "starting_structure": "a guess, made by putting other elements into another crystal's structure, and relaxing or resizing it with learned potentials"}, "ground_state": {"method": "r²SCAN+rVV10", "program": "dft", "energy_above_hull_meV_per_atom": 20, "band_gap_eV": 1.79, "band_gap_with_spin_orbit_eV": 1.71, "magnetic_order": "none"}, "run_times": {"this_property": ["HSE06 single point with band energies, 2 runs (6 atoms, bands at 3 k-points): 12 s (30 k-points) and 15 s (64 k-points) on 16 vCPUs (Intel Xeon).", "HSE06+SOC single point with band energies (6 atoms, 30 k-points, bands at 3 k-points): 73 s on 16 vCPUs (Intel Xeon).", "Together these used 27 vCPU-minutes."]}}